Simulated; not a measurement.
{"formula": "YSiF7", "space_group": "P2_1/c", "property": "electric field gradients and quadrupole couplings", "method": {"name": "r²SCAN", "program": "dft", "known_error": "In our tests on 74 crystals, 83 quadrupole couplings of various elements lay typically 10% from the measured ones, and within 25% four times in five, though small ones can be far off."}, "notes": ["The gradients are for atoms at rest. Vzz is the tensor's principal value of largest size. A site's number counts its element's sites in the structure's order.", "The remaining notes are on the crystal's structure and ground state.", "The gap of a halide in r²SCAN is typically 25 to 35% too narrow, by our tests."], "structure": {"cell": {"a": 8.498, "b": 5.166, "c": 11.353, "beta": 118.56}, "sites": [["Y", "4e", 0.1901, 0.2384, 0.2622], ["Si", "4e", 0.2772, 0.7417, 0.0427], ["F", "4e", 0.0371, 0.622, 0.7207], ["F", "4e", 0.0516, 0.7357, 0.9549], ["F", "4e", 0.266, 0.5542, 0.1619], ["F", "4e", 0.2721, 0.0083, 0.1268], ["F", "4e", 0.2862, 0.0305, 0.4622], ["F", "4e", 0.2919, 0.5715, 0.4265], ["F", "4e", 0.4973, 0.2345, 0.3662]], "relaxed_in": "r²SCAN", "starting_structure": "a guess, made by putting other elements into another crystal's structure, and relaxing or resizing it with learned potentials"}, "values": {"sites": {"Y": {"Vzz_1e21_V_per_m2": -6.32, "asymmetry": 0.43}, "Si": {"Vzz_1e21_V_per_m2": -0.31, "asymmetry": 0.22}, "F1": {"Vzz_1e21_V_per_m2": 5.28, "asymmetry": 0.71, "Vzz_axis": "at 26° to its shortest bond (to Y)"}, "F2": {"Vzz_1e21_V_per_m2": 13.8, "asymmetry": 0.1, "Vzz_axis": "towards a neighbouring Si"}, "F3": {"Vzz_1e21_V_per_m2": 14.0, "asymmetry": 0.05, "Vzz_axis": "towards a neighbouring Si"}, "F4": {"Vzz_1e21_V_per_m2": 13.9, "asymmetry": 0.07, "Vzz_axis": "towards a neighbouring Si"}, "F5": {"Vzz_1e21_V_per_m2": 13.5, "asymmetry": 0.06, "Vzz_axis": "towards a neighbouring Si"}, "F6": {"Vzz_1e21_V_per_m2": 14.2, "asymmetry": 0.07, "Vzz_axis": "towards a neighbouring Si"}, "F7": {"Vzz_1e21_V_per_m2": 14.5, "asymmetry": 0.04, "Vzz_axis": "towards a neighbouring Si"}}}, "ground_state": {"method": "r²SCAN", "program": "dft", "energy_above_hull_meV_per_atom": 0, "magnetic_order": "none"}, "notes_on_the_results": {"notes": ["By Löwdin's projections, F3's p orbital along the axis of Vzz holds 1.76 electrons, and the two across it 1.94 each on average; F6's p orbital along the axis of Vzz holds 1.77 electrons, and the two across it 1.94 each on average; F7's p orbital along the axis of Vzz holds 1.76 electrons, and the two across it 1.94 each on average. These counts move charge from anions to cations, so they compare only between sites with like neighbours, and to about 0.03 electron. In our tests an imbalance of under 0.2 electron followed the gradient poorly.", "The remaining notes are on the crystal's structure and ground state.", "An estimate puts this formula's other structure higher. It rests on a stored DFT result in the DFT code's r²SCAN+rVV10, shifted by a fit to the scale of the DFT code's r²SCAN. Only the shift depends on a structure that a learned potential relaxed."]}, "run_times": {"this_property": ["r²SCAN single point with electric field gradients (36 atoms, 96 k-points): 13 s on 16 vCPUs (AMD EPYC).", "r²SCAN single point (36 atoms, 96 k-points): 25 s on 16 vCPUs (AMD EPYC).", "Together these used 10 vCPU-minutes."]}}